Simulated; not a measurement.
{"series": "N₂ molecules in amorphous In–Ga–Zn oxides in which Zn is 1/2 of the cations", "what_changes": "how much of the rest is Ga, in place of In, and the rate of cooling where the members' names differ in it", "about": "These values are gathered from the members' own records, and the series may have further members that aren't given here. A pair of members is compared in the methods that have both. The methods disagree on it if two put it in opposite orders, each by more than any stated margin, and it's otherwise too close to tell if one is within that margin. Signs are counted likewise. A percentage is null where the mean size is within the margin. Agreement between methods doesn't show that they're right.", "quantities": [{"quantity": "the mean over sites of the barrier of the lowest hop found at charge 0 (N₂ moves to another place), in eV", "methods_and_checks": ["Plane-wave PAW DFT in our DFT code, in periodic amorphous cells of about 72 metal atoms that a learned potential quenched and r²SCAN relaxed. r²SCAN found the structures, and the hybrids are single points there. DD-PBE0 has 1/ε∞ of exact exchange, and HISS is a double range-separated hybrid. Each site is an O that was chosen beside its cell's widest void. \"HSE06, relaxed\" is no single point, but has each structure converged again in HSE06. At each charge DFT relaxed starting structures about the site. Where a first round of those gave a form of the wanted sort, with an even number of electrons, a learned potential proposed more. The lowest form of that sort was taken, which needn't be the lowest in the cell. Where hops were searched, it then settled, step by step, into any lower minimum that it reaches with its charge kept, either over less than 0.2 eV or, if that minimum is no hop away, by a way no higher than its lowest hop. The film wasn't annealed about it. Only whole, neutral N₂ was searched. The first starts lay within about 3.5 Å of the chosen O, and were followed wherever they relaxed to. No dispersion correction was added, which would lower a molecule's energy in the film. Its turning and rattling are treated as harmonic vibrations, which is crude in a wide void. A hop moves the defect by over 1.5 Å, or changes which anions are bonded to each other. It keeps its charge all the way, and in r²SCAN has a barrier back of at least 0.15 eV. Ways on which the charge leaves for a band weren't aimed at, and don't count. A hop may only cross the void that it's in, and leaving that can take several times as much, so the lowest doesn't show how mobile it is. It starts beside its cell's widest void, so the barriers to leaving that are probably higher than those between narrower places. A hop's barrier is r²SCAN's highest saddle over the start, with no zero-point energy or correction for images. Where it has several, those within 0.1 eV of that one were tested too, and some lower ones, as where its prefactor is large. Its rate adds the waiting time over any of them that lengthens the wait by a quarter or more in some method. An untested one may still be the slowest. A rate is along that one way, and counts no time in any minimum but the start. A hop's end may fall further. A single hop may be undone, so these aren't the activation energies of diffusion. A hop is a site's lowest of its sort in r²SCAN, even where the defect would sooner ionise. A site has no value where none of that sort was converged, and may have none where its search suggests a lower one, so those that have one needn't be typical. Nor has it one in a method in which the hop is shallow, with a filled level at its start or a counted saddle over the conduction edge or within 0.3 eV of it. Of a site's hops that end with the same sort of bonds among anions, only the lowest counts, and none does where a lower way was left unjoined. Two sites that lead to one form and hop count once. The methods share their sites, so they can agree on a difference that is only the sites' scatter. At 14 sites of seven such defects in two compositions, r²SCAN's search was repeated with about twice the starts and paths. Two, of F and Cl in an O's place, found lower starts and hadn't ended. Of the others' 14 lowest barriers, eight stayed within 0.05 eV, and six fell, by 3 to 23%, so a lower hop is often missed. Converged again in cells four times as large, in r²SCAN at the lower cutoff, 13 barriers moved by 0.06 eV (root mean square; 4% of their mean), and one of them by about 20%. Another, which moves 26 atoms, didn't converge there. At the same structures, 94 r²SCAN barriers, none of them O₂'s, differed in VASP by 0.05 eV (root mean square; 4% of their mean), and the oxide ion's by 9%. Against the RPA at the same structures, 131 barriers of F, Cl, N₂ and the oxide ion differed by 8% in r²SCAN, 4% in HSE06, 5% in DD-PBE0 and 14% in HISS (root mean squares, over their mean of 1.3 eV). These defects' prefactors weren't tested, and nor was the harmonic approximation. We know of no measured barrier or rate that is surely this defect's, so these values are unchecked."], "members": [{"member": "In:Ga:Zn = 1:0:1, cooled at 10 K/ps", "note": "Over 6 of 7 sites, with a standard error of about 0.35.", "r²SCAN": 1.64, "HSE06": 1.62, "DD-PBE0": 1.62, "HISS": 1.65, "HSE06, relaxed": 1.62}, {"member": "In:Ga:Zn = 5:1:6, cooled at 10 K/ps", "note": "Over 7 of 7 sites, with a standard error of about 0.14.", "r²SCAN": 1.7, "HSE06": 1.74, "DD-PBE0": 1.74, "HISS": 1.79}, {"member": "In:Ga:Zn = 2:1:3, cooled at 10 K/ps", "note": "Over 7 of 7 sites, with a standard error of about 0.22.", "r²SCAN": 1.7, "HSE06": 1.73, "DD-PBE0": 1.73, "HISS": 1.75}, {"member": "In:Ga:Zn = 1:1:2, cooled at 30 K/ps", "note": "Over 8 of 8 sites, with a standard error of about 0.22.", "r²SCAN": 1.87, "HSE06": 1.97, "DD-PBE0": 1.97, "HISS": 2.04, "HSE06, relaxed": 1.96}, {"member": "In:Ga:Zn = 0:1:1, cooled at 10 K/ps", "note": "Over 7 of 8 sites, with a standard error of about 0.20.", "r²SCAN": 1.36, "HSE06": 1.4, "DD-PBE0": 1.41, "HISS": 1.46, "HSE06, relaxed": 1.41}], "agreement": {"margin": 0.5, "all methods": {"on_each_member's_sign": {"agree": 5, "disagree": 0}, "on_each_pair's_order": {"agree": 1, "disagree": 0, "too_close_to_tell": 9}}, "HSE06 against r²SCAN": {"on_each_member's_sign": {"agree": 5, "disagree": 0}, "on_each_pair's_order": {"agree": 1, "disagree": 0, "too_close_to_tell": 9}, "mean_difference": 0.038, "mean_absolute_difference_as_percent_of_the_mean_size": 2.8, "mean_absolute_difference_in_changes_between_members_as_percent_of_their_mean_size": null}, "DD-PBE0 against r²SCAN": {"on_each_member's_sign": {"agree": 5, "disagree": 0}, "on_each_pair's_order": {"agree": 1, "disagree": 0, "too_close_to_tell": 9}, "mean_difference": 0.04, "mean_absolute_difference_as_percent_of_the_mean_size": 2.9, "mean_absolute_difference_in_changes_between_members_as_percent_of_their_mean_size": null}, "HISS against r²SCAN": {"on_each_member's_sign": {"agree": 5, "disagree": 0}, "on_each_pair's_order": {"agree": 1, "disagree": 0, "too_close_to_tell": 9}, "mean_difference": 0.084, "mean_absolute_difference_as_percent_of_the_mean_size": 5.1, "mean_absolute_difference_in_changes_between_members_as_percent_of_their_mean_size": null}, "HSE06, relaxed against r²SCAN": {"on_each_member's_sign": {"agree": 3, "disagree": 0}, "on_each_pair's_order": {"agree": 1, "disagree": 0, "too_close_to_tell": 2}, "mean_difference": 0.04, "mean_absolute_difference_as_percent_of_the_mean_size": 3.3, "mean_absolute_difference_in_changes_between_members_as_percent_of_their_mean_size": null}}}, {"quantity": "the mean over sites of log10 of the rate per second of the lowest hop found at charge 0 (N₂ moves to another place), at 400 °C", "methods_and_checks": ["Plane-wave PAW DFT in our DFT code, in periodic amorphous cells of about 72 metal atoms that a learned potential quenched and r²SCAN relaxed. r²SCAN found the structures, and the hybrids are single points there. DD-PBE0 has 1/ε∞ of exact exchange, and HISS is a double range-separated hybrid. Each site is an O that was chosen beside its cell's widest void. \"HSE06, relaxed\" is no single point, but has each structure converged again in HSE06. At each charge DFT relaxed starting structures about the site. Where a first round of those gave a form of the wanted sort, with an even number of electrons, a learned potential proposed more. The lowest form of that sort was taken, which needn't be the lowest in the cell. Where hops were searched, it then settled, step by step, into any lower minimum that it reaches with its charge kept, either over less than 0.2 eV or, if that minimum is no hop away, by a way no higher than its lowest hop. The film wasn't annealed about it. Only whole, neutral N₂ was searched. The first starts lay within about 3.5 Å of the chosen O, and were followed wherever they relaxed to. No dispersion correction was added, which would lower a molecule's energy in the film. Its turning and rattling are treated as harmonic vibrations, which is crude in a wide void. A hop moves the defect by over 1.5 Å, or changes which anions are bonded to each other. It keeps its charge all the way, and in r²SCAN has a barrier back of at least 0.15 eV. Ways on which the charge leaves for a band weren't aimed at, and don't count. A hop may only cross the void that it's in, and leaving that can take several times as much, so the lowest doesn't show how mobile it is. It starts beside its cell's widest void, so the barriers to leaving that are probably higher than those between narrower places. A hop's barrier is r²SCAN's highest saddle over the start, with no zero-point energy or correction for images. Where it has several, those within 0.1 eV of that one were tested too, and some lower ones, as where its prefactor is large. Its rate adds the waiting time over any of them that lengthens the wait by a quarter or more in some method. An untested one may still be the slowest. A rate is along that one way, and counts no time in any minimum but the start. A hop's end may fall further. A single hop may be undone, so these aren't the activation energies of diffusion. A hop is a site's lowest of its sort in r²SCAN, even where the defect would sooner ionise. A site has no value where none of that sort was converged, and may have none where its search suggests a lower one, so those that have one needn't be typical. Nor has it one in a method in which the hop is shallow, with a filled level at its start or a counted saddle over the conduction edge or within 0.3 eV of it. Of a site's hops that end with the same sort of bonds among anions, only the lowest counts, and none does where a lower way was left unjoined. Rates are from harmonic transition-state theory with quantum modes and no thermal expansion, times Skodje and Truhlar's tunnelling factor for a parabolic barrier. A prefactor is one saddle's rate divided by exp(−barrier/kT), so it includes the zero-point energy, which the barrier leaves out. Every method's rate has r²SCAN's prefactor, in which any other mode within 15 cm⁻¹ of zero counts as 15. Two sites that lead to one form and hop count once. The methods share their sites, so they can agree on a difference that is only the sites' scatter. At 14 sites of seven such defects in two compositions, r²SCAN's search was repeated with about twice the starts and paths. Two, of F and Cl in an O's place, found lower starts and hadn't ended. Of the others' 14 lowest barriers, eight stayed within 0.05 eV, and six fell, by 3 to 23%, so a lower hop is often missed. Converged again in cells four times as large, in r²SCAN at the lower cutoff, 13 barriers moved by 0.06 eV (root mean square; 4% of their mean), and one of them by about 20%. Another, which moves 26 atoms, didn't converge there. At the same structures, 94 r²SCAN barriers, none of them O₂'s, differed in VASP by 0.05 eV (root mean square; 4% of their mean), and the oxide ion's by 9%. Against the RPA at the same structures, 131 barriers of F, Cl, N₂ and the oxide ion differed by 8% in r²SCAN, 4% in HSE06, 5% in DD-PBE0 and 14% in HISS (root mean squares, over their mean of 1.3 eV). These defects' prefactors weren't tested, and nor was the harmonic approximation. We know of no measured barrier or rate that is surely this defect's, so these values are unchecked."], "members": [{"member": "In:Ga:Zn = 1:0:1, cooled at 10 K/ps", "note": "Over 6 of 7 sites, with a standard error of about 2.61.", "r²SCAN": 0.6, "HSE06": 0.8, "DD-PBE0": 0.8, "HISS": 0.5, "HSE06, relaxed": 0.8}, {"member": "In:Ga:Zn = 5:1:6, cooled at 10 K/ps", "note": "Over 7 of 7 sites, with a standard error of about 1.02.", "r²SCAN": 0.2, "HSE06": 0.0, "DD-PBE0": 0.0, "HISS": -0.4}, {"member": "In:Ga:Zn = 2:1:3, cooled at 10 K/ps", "note": "Over 7 of 7 sites, with a standard error of about 1.75.", "r²SCAN": -0.2, "HSE06": -0.4, "DD-PBE0": -0.4, "HISS": -0.6}, {"member": "In:Ga:Zn = 1:1:2, cooled at 30 K/ps", "note": "Over 8 of 8 sites, with a standard error of about 1.70.", "r²SCAN": -1.3, "HSE06": -2.1, "DD-PBE0": -2.1, "HISS": -2.6, "HSE06, relaxed": -2.0}, {"member": "In:Ga:Zn = 0:1:1, cooled at 10 K/ps", "note": "Over 7 of 8 sites, with a standard error of about 1.49.", "r²SCAN": 1.8, "HSE06": 1.5, "DD-PBE0": 1.4, "HISS": 1.1, "HSE06, relaxed": 1.5}], "agreement": {"margin": 3.7, "all methods": {"on_each_member's_sign": {"agree": 0, "disagree": 0, "too_close_to_tell": 5}, "on_each_pair's_order": {"agree": 0, "disagree": 0, "too_close_to_tell": 10}}, "HSE06 against r²SCAN": {"on_each_member's_sign": {"agree": 0, "disagree": 0, "too_close_to_tell": 5}, "on_each_pair's_order": {"agree": 0, "disagree": 0, "too_close_to_tell": 10}, "mean_difference": -0.26, "mean_absolute_difference_as_percent_of_the_mean_size": null, "mean_absolute_difference_in_changes_between_members_as_percent_of_their_mean_size": null}, "DD-PBE0 against r²SCAN": {"on_each_member's_sign": {"agree": 0, "disagree": 0, "too_close_to_tell": 5}, "on_each_pair's_order": {"agree": 0, "disagree": 0, "too_close_to_tell": 10}, "mean_difference": -0.28, "mean_absolute_difference_as_percent_of_the_mean_size": null, "mean_absolute_difference_in_changes_between_members_as_percent_of_their_mean_size": null}, "HISS against r²SCAN": {"on_each_member's_sign": {"agree": 0, "disagree": 0, "too_close_to_tell": 5}, "on_each_pair's_order": {"agree": 0, "disagree": 0, "too_close_to_tell": 10}, "mean_difference": -0.62, "mean_absolute_difference_as_percent_of_the_mean_size": null, "mean_absolute_difference_in_changes_between_members_as_percent_of_their_mean_size": null}, "HSE06, relaxed against r²SCAN": {"on_each_member's_sign": {"agree": 0, "disagree": 0, "too_close_to_tell": 3}, "on_each_pair's_order": {"agree": 0, "disagree": 0, "too_close_to_tell": 3}, "mean_difference": -0.267, "mean_absolute_difference_as_percent_of_the_mean_size": null, "mean_absolute_difference_in_changes_between_members_as_percent_of_their_mean_size": null}}}, {"quantity": "the mean over sites of the formation energy at charge 0, in eV", "methods_and_checks": ["Plane-wave PAW DFT in our DFT code, in periodic amorphous cells of about 72 metal atoms that a learned potential quenched and r²SCAN relaxed. r²SCAN found the structures, and the hybrids are single points there. DD-PBE0 has 1/ε∞ of exact exchange, and HISS is a double range-separated hybrid. Each site is an O that was chosen beside its cell's widest void. \"HSE06, relaxed\" is no single point, but has each structure converged again in HSE06. At each charge DFT relaxed starting structures about the site. Where a first round of those gave a form of the wanted sort, with an even number of electrons, a learned potential proposed more. The lowest form of that sort was taken, which needn't be the lowest in the cell. Where hops were searched, it then settled, step by step, into any lower minimum that it reaches with its charge kept, either over less than 0.2 eV or, if that minimum is no hop away, by a way no higher than its lowest hop. The film wasn't annealed about it. Only whole, neutral N₂ was searched. The first starts lay within about 3.5 Å of the chosen O, and were followed wherever they relaxed to. No dispersion correction was added, which would lower a molecule's energy in the film. Its turning and rattling are treated as harmonic vibrations, which is crude in a wide void. A formation energy counts from the free molecule at rest. A site that has no such form, as one that traps nothing, has no value. Two sites that lead to one form count once. The methods share their sites, so they can agree on a difference that is only the sites' scatter. At 30 sites of ten such defects in three compositions, r²SCAN's search was repeated with up to twice the starts and other random shakes. Of their 55 forms, 51 kept their energy within 0.05 eV. The other four differed by 0.3 to 0.5 eV (20 to 35% of r²SCAN's mean gap), two each way, so a search can miss a lower form. In cells four times as large, relaxed again in r²SCAN at the lower cutoff and with no new search, 55 formation energies moved by 0.13 eV, and 39 levels by 0.12 (root mean squares; both about 9% of that gap). Those of charged added O, of two holes and of two trapped electrons moved by up to 0.5. At the same structures, 16 r²SCAN levels differed in VASP by 0.04 eV, and 47 formation energies by 0.08 (root mean squares; 3 and 6% of that gap). No energy or level of this defect in an amorphous film was compared with a measurement, so those and their trends with composition are unchecked."], "members": [{"member": "In:Ga:Zn = 1:0:1, cooled at 10 K/ps", "note": "Over 7 of 7 sites, with a standard error of about 0.17. Hops were searched at 7 sites, which lets a form settle lower.", "r²SCAN": 1.26, "HSE06": 1.7, "DD-PBE0": 1.68, "HISS": 1.57, "HSE06, relaxed": 1.69}, {"member": "In:Ga:Zn = 5:1:6, cooled at 10 K/ps", "note": "Over 7 of 7 sites, with a standard error of about 0.11. Hops were searched at 7 sites, which lets a form settle lower.", "r²SCAN": 1.06, "HSE06": 1.47, "DD-PBE0": 1.45, "HISS": 1.33, "HSE06, relaxed": 1.47}, {"member": "In:Ga:Zn = 2:1:3, cooled at 10 K/ps", "note": "Over 7 of 7 sites, with a standard error of about 0.22. Hops were searched at 7 sites, which lets a form settle lower.", "r²SCAN": 1.39, "HSE06": 1.81, "DD-PBE0": 1.79, "HISS": 1.69, "HSE06, relaxed": 1.81}, {"member": "In:Ga:Zn = 1:1:2, cooled at 30 K/ps", "note": "Over 8 of 8 sites, with a standard error of about 0.16. Hops were searched at 8 sites, which lets a form settle lower.", "r²SCAN": 0.73, "HSE06": 1.08, "DD-PBE0": 1.04, "HISS": 0.94, "HSE06, relaxed": 1.08}, {"member": "In:Ga:Zn = 0:1:1, cooled at 10 K/ps", "note": "Over 8 of 8 sites, with a standard error of about 0.11. Hops were searched at 8 sites, which lets a form settle lower.", "r²SCAN": 0.83, "HSE06": 1.22, "DD-PBE0": 1.16, "HISS": 1.08, "HSE06, relaxed": 1.21}], "agreement": {"margin": 0.31, "all methods": {"on_each_member's_sign": {"agree": 5, "disagree": 0}, "on_each_pair's_order": {"agree": 6, "disagree": 0, "too_close_to_tell": 4}}, "HSE06 against r²SCAN": {"on_each_member's_sign": {"agree": 5, "disagree": 0}, "on_each_pair's_order": {"agree": 6, "disagree": 0, "too_close_to_tell": 4}, "mean_difference": 0.402, "mean_absolute_difference_as_percent_of_the_mean_size": 38.1, "mean_absolute_difference_in_changes_between_members_as_percent_of_their_mean_size": 12.0}, "DD-PBE0 against r²SCAN": {"on_each_member's_sign": {"agree": 5, "disagree": 0}, "on_each_pair's_order": {"agree": 6, "disagree": 0, "too_close_to_tell": 4}, "mean_difference": 0.37, "mean_absolute_difference_as_percent_of_the_mean_size": 35.1, "mean_absolute_difference_in_changes_between_members_as_percent_of_their_mean_size": 16.6}, "HISS against r²SCAN": {"on_each_member's_sign": {"agree": 5, "disagree": 0}, "on_each_pair's_order": {"agree": 6, "disagree": 0, "too_close_to_tell": 4}, "mean_difference": 0.268, "mean_absolute_difference_as_percent_of_the_mean_size": 25.4, "mean_absolute_difference_in_changes_between_members_as_percent_of_their_mean_size": 14.3}, "HSE06, relaxed against r²SCAN": {"on_each_member's_sign": {"agree": 5, "disagree": 0}, "on_each_pair's_order": {"agree": 6, "disagree": 0, "too_close_to_tell": 4}, "mean_difference": 0.398, "mean_absolute_difference_as_percent_of_the_mean_size": 37.8, "mean_absolute_difference_in_changes_between_members_as_percent_of_their_mean_size": 11.4}}}]}